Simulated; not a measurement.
{"reaction": "Mo(C6H6)(CO)2 + SiH2Cl2 → MoH(SiHCl2)(C6H6)(CO)2", "what": "Oxidative addition in the gas: the metal inserts into the Si–H bond of SiH2Cl2.", "abbreviations": {"C6H6": "benzene, C6H6"}, "about": "One reaction of two uncharged molecules in the gas. The first is a precursor for atomic layer or chemical vapour deposition, a fragment of one or the product of its earlier exchanges, and the other a co-reactant, etchant, by-product or radical that it may meet. Such reactions run where doses overlap, and are only analogues of those on a surface. The reaction was listed by rule, so the same pair may react faster in another way, and its molecules may never have been made. Each is taken as a monomer, though some, such as BH3 and many of Al's, dimerise. Formulas show which atoms are joined, and no multiple bonds.", "method": {"program": "PySCF 2.15.1, in Gaussian basis sets with density fitting. Elements beyond Kr have scalar-relativistic core potentials, and lighter ones no relativity.", "search": "The learned potential OrbMol-v2 searched each molecule's shapes, conformers and spins. It sought the path from random guesses with the bonds half made, and by drawing the free molecules together, and followed each saddle down on both sides. Isomers of one complex are taken to interconvert freely.", "structures": "The lowest few forms of each molecule and the lowest path's saddles were relaxed in ωB97X-D3(BJ), in def2-TZVP with def2-SVP on C and H. So were that path's intermediates, and the reactants' complex and the deepest one where the potential binds them by over 34 kJ/mol, in one whole spin. That functional also gave the harmonic vibrations (by finite differences), the dipoles, the Mayer bond orders and the Hirshfeld charges, whose free atoms are spherical, spin-restricted Hartree–Fock ones.", "energies": "Single points on those structures in def2-TZVPD, with no counterpoise correction. ωB97M-V is the main method, and each molecule has the spin that is lowest in it. Open shells are unrestricted, and so is a singlet saddle, pair's complex or molecule with a partly filled d shell, where ωB97X-D3(BJ) finds that lower. Those states were tested for stability only in that functional, from which the others start. The d⁰ molecules of Cr, Ru and Os were tested too, unless a doubt says otherwise, but are taken as open shells only where all four functionals prefer that by 8 kJ/mol or more, since exact exchange favours it. Other singlet molecules are restricted and untested. r²SCAN has no exact exchange, and usually puts barriers too low. Spin–orbit coupling is left out, but for the levels of free O, OH and halogen atoms, which are from separate first-order PBE0 runs in our DFT code.", "thermal_terms": "Ideal gases at 1 bar, of rigid rotors with unscaled harmonic vibrations, each in one conformer. The entropy of modes under about 100 cm⁻¹ is damped by Grimme's formula. All the methods share these terms.", "rates": "Transition-state theory from the free reactants over each saddle, with Eckart's tunnelling. That is in series with their meeting, as hard spheres 5 Å across, and with the products' parting, by detailed balance with such a meeting (or for a single product, with its falling apart at kT/h). They're forward rates, in the limit of high pressure, with any complex in a steady state. An error of 10 kJ/mol changes one eightfold at 300 °C. The shared entropies' error can be tenfold too, and isn't in the spread."}, "known_errors": ["Against measurements on small molecules, ωB97M-V missed three of our five marks. Its reaction enthalpies are off by 7 kJ/mol on average (8%) in 27 cases with no transition metal, which passed, and by 20 (24%) in 14 with one, which missed. Its 16 rates of abstraction are off threefold on average, which passed. Its 12 other rates are off twentyfold, and their changes between like cases by 106%, which missed. The worst are its only two of transition metals: Ti(NMe2)4 with NH3 is ten million times too slow, for no known reason, and Fe(CO)4 with H2, which changes spin, 20,000 times too fast. Its 20 activation energies are off by 7 kJ/mol (42%), which missed. In that order CCSD(T), which lacks that Ti case, is off by 6%, 16%, elevenfold, eightfold and 21%. Four more cases have no calculated rate. Nearly all the rates are of silanes and germanes, and none is of Mo, W, Ru, Rh or Ir, nor of an exchange between centres, a silylation, an addition to an oxo or a transfer of O.", "In 47 random cases with a rate, most of them small, a separate search from other random starts gave one over ten times higher in 1 (2%), by 300,000 times, and over ten times lower in 2.", "DFT refines only the potential's lowest saddle for a stage, unless that fails. "], "molecules": {"Mo(C6H6)(CO)2": {"spin": "singlet", "charges_e": ["Mo +0.32"], "dipole_D": 3.94, "symmetry_number": 1}, "SiH2Cl2": {"spin": "singlet", "reacting_bonds": ["Si–H 1.47 Å, order 0.94"], "charges_e": ["Si +0.35"], "dipole_D": 1.23, "symmetry_number": 2}, "MoH(SiHCl2)(C6H6)(CO)2": {"spin": "singlet", "reacting_bonds": ["Mo–Si 2.42 Å, order 0.83", "Mo–H 1.72 Å, order 0.58"], "charges_e": ["Mo +0.21"], "dipole_D": 7.59, "symmetry_number": 1}}, "the_parted_bond_in_the_product": "Si–H 1.86 Å, order 0.32", "reaction_enthalpy_at_298_K_kJ_mol": {"ωB97M-V": -169.5, "PW6B95-D3(BJ)": -164.2, "PBE0-D3(BJ)": -173.5, "r²SCAN-D4": -166.4, "range": "9.3 kJ/mol, 6% of their mean size", "signs": "agree"}, "of_which_zero_point_kJ_mol": 6.1, "reaction_entropy_at_298_K_J_mol_K": -182.6, "ωB97M-V_reaction_free_energy_at_1_bar_kJ_mol": {"100 °C": -100.7, "200 °C": -81.7, "300 °C": -62.7, "400 °C": -43.9}, "paths": [{"whole_spin": "singlet", "tries": 80, "path": "The lowest found. A lower one may exist.", "stages": [{"no_barrier": "On the potential the free reactants can fall together into the product with no barrier. ωB97X-D3(BJ) single points at 19 places on that approach, from +7 to -187 kJ/mol over those molecules in their lowest spins, show none over 4 kJ/mol, though one between two of them wouldn't show, and that functional and basis tend to bind more than ωB97M-V does."}], "lowest_complexes_found": [{"what": "the reactants' complex", "enthalpy_over_the_free_reactants_at_298_K_kJ_mol": {"ωB97M-V": -73.4, "PW6B95-D3(BJ)": -75.9, "PBE0-D3(BJ)": -79.0, "r²SCAN-D4": -78.0, "range": "5.6 kJ/mol, 7% of their mean size", "signs": "agree"}, "entropy_at_298_K_J_mol_K": -167.1, "parting": ["Si–H 1.47 Å, order 0.95"], "forming": ["Mo–Si 3.36 Å, order 0.08", "Mo–H 3.49 Å, order 0.00"], "other_bonds_between_the_two": ["Mo–Cl 2.58 Å, order 0.37"], "charge_on_the_first_reactants_atoms_e": -0.08}]}], "rates": {"no_saddle": "The methods enter only by the reaction's free energy, so their agreement says nothing of the rate's error.", "°C": [100, 200, 300, 400], "log10_rate_constant_cm3_per_molecule_and_s": {"hard spheres": [-9.6, -9.5, -9.5, -9.5]}, "ωB97M-V_log10_chance_per_collision": [0.0, 0.0, 0.0, 0.0], "ωB97M-V_limited_at_300_°C_by": "the reactants' meeting, so this is only a ceiling, and the need to line up can make the real rate far lower"}, "doubts": ["A single product has to lose its energy in collisions, so at a reactor's low pressure the rate can be far lower, or the product may fall apart in another way."], "notes_on_the_results": {"doubts": ["In the product the parted bond is only 0.39 Å longer than it was, so some of it remains, as a bridge or as in a σ complex."]}, "run_times": ["search over shapes, conformers and spins, with the learned potential OrbMol-v2, 3 runs (5 to 22 atoms): 13 to 188 s each on 4 vCPUs (AMD EPYC, Intel Xeon).", "ωB97X-D3(BJ) relaxations and vibrations, and single points in four functionals, in PySCF (17 atoms): 4,476 s on 8 vCPUs (AMD EPYC).", "ωB97X-D3(BJ) relaxations and vibrations, and single points in four functionals, in PySCF (5 atoms): 66 s on 4 vCPUs (AMD EPYC).", "ωB97X-D3(BJ) relaxations and vibrations, and single points in four functionals, in PySCF (22 atoms): 5,230 s on 16 vCPUs (Intel Xeon).", "search for a reaction's path, with the learned potential OrbMol-v2 (22 atoms): 838 s on 16 vCPUs (AMD EPYC).", "ωB97X-D3(BJ) single points along a path, in PySCF (22 atoms): 1,673 s on 16 vCPUs (AMD EPYC).", "ωB97X-D3(BJ) relaxation of a complex, its vibrations, and single points in four functionals, in PySCF (22 atoms): 5,313 s on 16 vCPUs (AMD EPYC)."]}